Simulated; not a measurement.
{"series": "Rh clusters on Si(111), with one CH₃ on each top Si atom", "what_changes": "the number of atoms", "about": "These values are gathered from the members' own records, and the series may have further members that aren't given here. A pair of members is compared in the methods that have both. The methods disagree on it if two put it in opposite orders, each by more than any stated margin, and it's otherwise too close to tell if one is within that margin. Signs are counted likewise. A percentage is null where the mean size is within the margin. Agreement between methods doesn't show that they're right.", "quantities": [{"quantity": "binding of the last atom, against a lone adatom, in eV", "methods_and_checks": ["Slab DFT in our DFT code, on the lowest flat and heaped clusters that a search with learned potentials and DFT found. Each semilocal method relaxed those, and any hybrid's or VASP's values are single points. A positive binding is a gain. One that breaks or much stretches a bond of the slab counts as reacted, and is used only where no other was found, or where most clusters react. A cluster is heaped if an atom sits on top of others, or stands over 1.2 Å above one and clearly further from the slab, so an upright one counts. Any other is called flat, and can be tilted, puckered or even three-dimensional. Either may be a saddle. This method missed our own marks against measurements. In r²SCAN+rVV10, dimers' binding on metals had a median error of 47% (0.09 eV; always guessing the measured median gives 34%), too strong in 6 of 14, with the right sign in 10 of 11 changes over 0.1 eV. Lone atoms' binding, nearly all on metals, had a median error of 26% (0.53 eV; always guessing the measured median gives 15%), too strong in 21 of 26, with the right sign in 48 of 62 changes over 0.1 eV. Whether the flat cluster of six is the lower gave the observed wetting in 50 of 59 pairs, and wrongly said 'wets' in 9 and 'does not wet' in 0, while guessing that metals alone are wetted gets 50. No nitride, silica or passivated face was among these. The search can miss a form's lowest cluster, and the slab, its mesh or a sheet's cell can be too small. A search of twice the effort from another seed, on 25 random pairs whose surface mostly stays intact, ended over 0.1 eV lower for 8 of 129 structures and as much higher for 1 (by at most 1.2 eV, or 11% of that one's binding against free atoms). It found 6 forms that the first hadn't, and missed 3. With a denser mesh (and a metal one layer thicker) or a wider sheet, the binding per atom of 12 clusters of four against free atoms moved by at most 0.09 eV (2%). Heaped less flat moved by at most 0.11 eV (10% of its mean size), but for one case whose new search missed the lowest heap, by 2.0 eV."], "members": [{"member": "2 atoms", "note": "The cluster that the energies use lies wholly beneath the slab's top layer, so they say nothing of how the metal binds to this surface or wets it. A cluster on top may be only metastable, and bindings can't be compared between metals here. Its own record lists doubts.", "r²SCAN+rVV10": 0.66, "rev-vdW-DF2": 0.69, "HSE06+D3(BJ)": 0.94}, {"member": "3 atoms", "note": "Its flat form's atoms differ in height by 1.3 Å, so that form isn't a level layer. The cluster that the energies use lies wholly beneath the slab's top layer, so they say nothing of how the metal binds to this surface or wets it. A cluster on top may be only metastable, and bindings can't be compared between metals here. Its own record lists doubts.", "r²SCAN+rVV10": 1.29, "rev-vdW-DF2": 1.31}, {"member": "4 atoms", "note": "Its flat form's atoms differ in height by 1.8 Å, so that form isn't a level layer. The cluster that the energies use lies wholly beneath the slab's top layer, so they say nothing of how the metal binds to this surface or wets it. A cluster on top may be only metastable, and bindings can't be compared between metals here. Its own record lists doubts.", "r²SCAN+rVV10": 1.5, "PBEsol": 1.43, "rev-vdW-DF2": 1.53}, {"member": "5 atoms", "note": "Its flat form's atoms differ in height by 1.8 Å, so that form isn't a level layer. The cluster that the energies use lies wholly beneath the slab's top layer, so they say nothing of how the metal binds to this surface or wets it. A cluster on top may be only metastable, and bindings can't be compared between metals here. Its own record lists doubts.", "r²SCAN+rVV10": 1.08, "PBEsol": 1.04, "rev-vdW-DF2": 1.08}, {"member": "6 atoms", "note": "Its flat form's atoms differ in height by 1.9 Å, so that form isn't a level layer. The cluster that the energies use lies wholly beneath the slab's top layer, so they say nothing of how the metal binds to this surface or wets it. A cluster on top may be only metastable, and bindings can't be compared between metals here. Its own record lists doubts.", "r²SCAN+rVV10": 1.1, "PBEsol": 1.11}], "agreement": {"margin": 0.05, "all methods": {"on_each_member's_sign": {"agree": 5, "disagree": 0}, "on_each_pair's_order": {"agree": 7, "disagree": 0, "too_close_to_tell": 1}}, "rev-vdW-DF2 against r²SCAN+rVV10": {"on_each_member's_sign": {"agree": 4, "disagree": 0}, "on_each_pair's_order": {"agree": 6, "disagree": 0}, "mean_difference": 0.02, "mean_absolute_difference_as_percent_of_the_mean_size": 1.8, "mean_absolute_difference_in_changes_between_members_as_percent_of_their_mean_size": 3.7}, "PBEsol against r²SCAN+rVV10": {"on_each_member's_sign": {"agree": 3, "disagree": 0}, "on_each_pair's_order": {"agree": 2, "disagree": 0, "too_close_to_tell": 1}, "mean_difference": -0.0333, "mean_absolute_difference_as_percent_of_the_mean_size": 3.3, "mean_absolute_difference_in_changes_between_members_as_percent_of_their_mean_size": 19.0}}}, {"quantity": "energy per atom over the bulk metal, in eV", "methods_and_checks": ["Slab DFT in our DFT code, on the lowest flat and heaped clusters that a search with learned potentials and DFT found. Each semilocal method relaxed those, and any hybrid's or VASP's values are single points. A positive binding is a gain. One that breaks or much stretches a bond of the slab counts as reacted, and is used only where no other was found, or where most clusters react. A cluster is heaped if an atom sits on top of others, or stands over 1.2 Å above one and clearly further from the slab, so an upright one counts. Any other is called flat, and can be tilted, puckered or even three-dimensional. Either may be a saddle. This method missed our own marks against measurements. In r²SCAN+rVV10, dimers' binding on metals had a median error of 47% (0.09 eV; always guessing the measured median gives 34%), too strong in 6 of 14, with the right sign in 10 of 11 changes over 0.1 eV. Lone atoms' binding, nearly all on metals, had a median error of 26% (0.53 eV; always guessing the measured median gives 15%), too strong in 21 of 26, with the right sign in 48 of 62 changes over 0.1 eV. Whether the flat cluster of six is the lower gave the observed wetting in 50 of 59 pairs, and wrongly said 'wets' in 9 and 'does not wet' in 0, while guessing that metals alone are wetted gets 50. No nitride, silica or passivated face was among these. The search can miss a form's lowest cluster, and the slab, its mesh or a sheet's cell can be too small. A search of twice the effort from another seed, on 25 random pairs whose surface mostly stays intact, ended over 0.1 eV lower for 8 of 129 structures and as much higher for 1 (by at most 1.2 eV, or 11% of that one's binding against free atoms). It found 6 forms that the first hadn't, and missed 3. With a denser mesh (and a metal one layer thicker) or a wider sheet, the binding per atom of 12 clusters of four against free atoms moved by at most 0.09 eV (2%). Heaped less flat moved by at most 0.11 eV (10% of its mean size), but for one case whose new search missed the lowest heap, by 2.0 eV."], "members": [{"member": "2 atoms", "note": "The cluster that the energies use lies wholly beneath the slab's top layer, so they say nothing of how the metal binds to this surface or wets it. A cluster on top may be only metastable, and bindings can't be compared between metals here. Its own record lists doubts.", "r²SCAN+rVV10": 0.76, "rev-vdW-DF2": 0.86}, {"member": "3 atoms", "note": "Its flat form's atoms differ in height by 1.3 Å, so that form isn't a level layer. The cluster that the energies use lies wholly beneath the slab's top layer, so they say nothing of how the metal binds to this surface or wets it. A cluster on top may be only metastable, and bindings can't be compared between metals here. Its own record lists doubts.", "r²SCAN+rVV10": 0.44, "PBEsol": 0.13, "rev-vdW-DF2": 0.53}, {"member": "4 atoms", "note": "Its flat form's atoms differ in height by 1.8 Å, so that form isn't a level layer. The cluster that the energies use lies wholly beneath the slab's top layer, so they say nothing of how the metal binds to this surface or wets it. A cluster on top may be only metastable, and bindings can't be compared between metals here. Its own record lists doubts.", "r²SCAN+rVV10": 0.23, "PBEsol": -0.08, "rev-vdW-DF2": 0.32}, {"member": "5 atoms", "note": "Its flat form's atoms differ in height by 1.8 Å, so that form isn't a level layer. The cluster that the energies use lies wholly beneath the slab's top layer, so they say nothing of how the metal binds to this surface or wets it. A cluster on top may be only metastable, and bindings can't be compared between metals here. Its own record lists doubts.", "r²SCAN+rVV10": 0.18, "PBEsol": -0.12, "rev-vdW-DF2": 0.28}, {"member": "6 atoms", "note": "Its flat form's atoms differ in height by 1.9 Å, so that form isn't a level layer. The cluster that the energies use lies wholly beneath the slab's top layer, so they say nothing of how the metal binds to this surface or wets it. A cluster on top may be only metastable, and bindings can't be compared between metals here. Its own record lists doubts.", "r²SCAN+rVV10": 0.15, "PBEsol": -0.17}], "agreement": {"margin": 0.04, "all methods": {"on_each_member's_sign": {"agree": 2, "disagree": 3}, "on_each_pair's_order": {"agree": 7, "disagree": 0, "too_close_to_tell": 2}}, "rev-vdW-DF2 against r²SCAN+rVV10": {"on_each_member's_sign": {"agree": 4, "disagree": 0}, "on_each_pair's_order": {"agree": 5, "disagree": 0, "too_close_to_tell": 1}, "mean_difference": 0.095, "mean_absolute_difference_as_percent_of_the_mean_size": 23.6, "mean_absolute_difference_in_changes_between_members_as_percent_of_their_mean_size": 2.1}, "PBEsol against r²SCAN+rVV10": {"on_each_member's_sign": {"agree": 1, "disagree": 3}, "on_each_pair's_order": {"agree": 4, "disagree": 0, "too_close_to_tell": 2}, "mean_difference": -0.31, "mean_absolute_difference_as_percent_of_the_mean_size": 124.0, "mean_absolute_difference_in_changes_between_members_as_percent_of_their_mean_size": 6.5}}}]}